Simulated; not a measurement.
{"formula": "Ta3W5", "space_group": "P4/mmm", "property": "plasma frequency and Fermi velocity", "method": {"name": "r²SCAN", "program": "The DFT code and BoltzTraP2 26.3.1", "known_error": "In our tests on 28 metals, its plasma frequencies missed the measured ones by 13% in the median and were mostly too high, most of all in the magnets Fe and FeSn, at 1.7 and 2.6 times the measured."}, "notes": ["BoltzTraP2 interpolated the bands from 960 irreducible k-points. The sums over the Fermi surface are at 300 K, without spin–orbit coupling. The plasma frequency is Drude's, unscreened. All electrons are taken to have one mean free path λ, which isn't calculated. Correlations that make electrons heavier are left out."], "values": {"plasma_frequency_eV": 6.43, "rms_fermi_velocity_1e5_m_per_s": 7.91, "resistivity_times_mean_free_path_1e-16_ohm_m2": 9.92, "lowest_plasma_frequency_eV": 5.31, "highest_plasma_frequency_eV": 6.92, "resistivity_times_mean_free_path_along_best_axis_1e-16_ohm_m2": 8.48, "resistivity_times_mean_free_path_along_worst_axis_1e-16_ohm_m2": 15.0}, "structure": {"cell": {"a": 3.205, "c": 12.91}, "sites": [["Ta", "1a", 0, 0, 0], ["Ta", "2h", 0.5, 0.5, 0.3752], ["W", "1b", 0, 0, 0.5], ["W", "2g", 0, 0, 0.2457], ["W", "2h", 0.5, 0.5, 0.1279]], "relaxed_in": "r²SCAN", "starting_structure": "a guess, made by putting other elements into another crystal's structure, and relaxing or resizing it with learned potentials"}, "ground_state": {"method": "r²SCAN", "program": "dft", "energy_above_hull_meV_per_atom": 0, "magnetic_order": "none"}, "notes_on_the_results": {"notes": ["The plasma frequency is 6.92 eV in the ab plane and 5.31 along c, with a root mean square of 6.43. On their own k-mesh, these sums have 0.42 states per eV and atom at the Fermi level.", "The resistivity times λ is 8.48 × 10⁻¹⁶ Ω m² in the ab plane and 15.0 along c, with a harmonic mean of 9.92."]}, "run_times": {"this_property": ["r²SCAN single point with band energies, 2 runs (8 atoms, 324 k-points): 14 s (bands at 72 k-points) and 16 s (bands at 162 k-points) on 4 vCPUs.", "r²SCAN single point with band energies, 5 runs (8 atoms, 324 k-points): from 8 s (bands at 320 k-points) to 17 s (bands at 960 k-points) on 16 vCPUs (AMD EPYC), summing to 58 s.", "BoltzTraP2, band interpolation and Boltzmann transport, 4 runs (8 atoms): from 14 s (11 bands, 72 irreducible k-points) to 16 s (12 bands, 960 irreducible k-points) on 4 vCPUs (AMD EPYC), summing to 59 s.", "Together these used 21 vCPU-minutes."]}}